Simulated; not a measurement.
{"formula": "Zr2Cu3", "space_group": "P4/nmm", "property": "plasma frequency and Fermi velocity", "method": {"name": "r²SCAN", "program": "The DFT code and BoltzTraP2 26.3.1", "known_error": "In our tests on 28 metals, its plasma frequencies missed the measured ones by 13% in the median and were mostly too high, most of all in the magnets Fe and FeSn, at 1.7 and 2.6 times the measured."}, "notes": ["BoltzTraP2 interpolated the bands from 330 irreducible k-points. The sums over the Fermi surface are at 300 K, without spin–orbit coupling. The plasma frequency is Drude's, unscreened. All electrons are taken to have one mean free path λ, which isn't calculated. Correlations that make electrons heavier are left out.", "These are the figures of the magnetic order that is given, and can change much with that order."], "caution": "The crystal's structure or ground state is in some doubt; see the notes after the results.", "values": {"plasma_frequency_eV": 3.34, "rms_fermi_velocity_1e5_m_per_s": 4.57, "resistivity_times_mean_free_path_1e-16_ohm_m2": 21.3, "lowest_plasma_frequency_eV": 2.17, "highest_plasma_frequency_eV": 3.79, "resistivity_times_mean_free_path_along_best_axis_1e-16_ohm_m2": 16.9, "resistivity_times_mean_free_path_along_worst_axis_1e-16_ohm_m2": 44.5}, "structure": {"origin_choice": 2, "cell": {"a": 3.298, "c": 14.816}, "sites": [["Zr", "2c", 0.25, 0.25, 0.0687], ["Zr", "2c", 0.25, 0.25, 0.6431], ["Cu", "2c", 0.25, 0.25, 0.2555], ["Cu", "2c", 0.25, 0.25, 0.4599], ["Cu", "2c", 0.25, 0.25, 0.8261]], "relaxed_in": "r²SCAN", "starting_structure": "a guess, made by putting other elements into another crystal's structure, and relaxing or resizing it with learned potentials"}, "ground_state": {"method": "r²SCAN", "program": "dft", "energy_above_hull_meV_per_atom": 59, "magnetic_order": "antiferromagnetic", "kind_of_order_is_decided_in_this_method": false}, "notes_on_the_results": {"notes": ["The plasma frequency is 3.79 eV in the ab plane and 2.17 along c, with a root mean square of 3.34. On their own k-mesh, these sums have 0.33 states per eV and atom at the Fermi level.", "The resistivity times λ is 16.9 × 10⁻¹⁶ Ω m² in the ab plane and 44.5 along c, with a harmonic mean of 21.3.", "The remaining notes are on the crystal's structure and ground state.", "Learned potentials relaxed some other structures of this formula and put them higher, and DFT didn't calculate them, so one may still be lower.", "The magnetic order is undecided, since the lowest states are too close to rank with confidence. DFT often gives a metal weak moments that the real one lacks, so this one's may not be real."]}, "run_times": {"this_property": ["r²SCAN single point with band energies, 5 runs (10 atoms, 576 k-points, spin-polarised): from 26 s (bands at 63 k-points) to 68 s (bands at 320 k-points) on 16 vCPUs (AMD EPYC), summing to 3.9 min.", "BoltzTraP2, band interpolation and Boltzmann transport, 3 runs (10 atoms, 12 bands): from 5 s (63 irreducible k-points) to 7 s (330 irreducible k-points) on 4 vCPUs (AMD EPYC), summing to 18 s.", "Together these used 63 vCPU-minutes."]}}